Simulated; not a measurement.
{"series": "W clusters on Si₀.₅Ge₀.₅(100)-(2×1), with one H on each dimer atom", "what_changes": "the number of atoms", "about": "These values are gathered from the members' own records, and the series may have further members that aren't given here. A pair of members is compared in the methods that have both. The methods disagree on it if two put it in opposite orders, each by more than any stated margin, and it's otherwise too close to tell if one is within that margin. Signs are counted likewise. A percentage is null where the mean size is within the margin. Agreement between methods doesn't show that they're right.", "quantities": [{"quantity": "energy per atom over the bulk metal, in eV", "methods_and_checks": ["Slab DFT in our DFT code, on the lowest flat and heaped clusters that a search with learned potentials and DFT found. Each semilocal method relaxed those, and any hybrid's or VASP's values are single points. A positive binding is a gain. One that breaks or much stretches a bond of the slab counts as reacted, and is used only where no other was found, or where most clusters react. A cluster is heaped if an atom sits on top of others, or stands over 1.2 Å above one and clearly further from the slab, so an upright one counts. Any other is called flat, and can be tilted, puckered or even three-dimensional. Either may be a saddle. This method missed our own marks against measurements. In r²SCAN+rVV10, dimers' binding on metals had a median error of 47% (0.09 eV; always guessing the measured median gives 34%), too strong in 6 of 14, with the right sign in 10 of 11 changes over 0.1 eV. Lone atoms' binding, nearly all on metals, had a median error of 26% (0.53 eV; always guessing the measured median gives 15%), too strong in 21 of 26, with the right sign in 48 of 62 changes over 0.1 eV. Whether the flat cluster of six is the lower gave the observed wetting in 50 of 59 pairs, and wrongly said 'wets' in 9 and 'does not wet' in 0, while guessing that metals alone are wetted gets 50. No nitride, silica or passivated face was among these. The search can miss a form's lowest cluster, and the slab, its mesh or a sheet's cell can be too small. A search of twice the effort from another seed, on 25 random pairs whose surface mostly stays intact, ended over 0.1 eV lower for 8 of 129 structures and as much higher for 1 (by at most 1.2 eV, or 11% of that one's binding against free atoms). It found 6 forms that the first hadn't, and missed 3. With a denser mesh (and a metal one layer thicker) or a wider sheet, the binding per atom of 12 clusters of four against free atoms moved by at most 0.09 eV (2%). Heaped less flat moved by at most 0.11 eV (10% of its mean size), but for one case whose new search missed the lowest heap, by 2.0 eV."], "members": [{"member": "2 atoms", "note": "The surface reacts, and a lower structure may well have been missed.", "r²SCAN+rVV10": 2.84, "PBEsol": 2.57, "rev-vdW-DF2": 2.58}, {"member": "3 atoms", "note": "The surface reacts, and a lower structure may well have been missed.", "r²SCAN+rVV10": 2.58, "PBEsol": 2.24, "rev-vdW-DF2": 2.36}], "agreement": {"margin": 0.04, "all methods": {"on_each_member's_sign": {"agree": 2, "disagree": 0}, "on_each_pair's_order": {"agree": 1, "disagree": 0}}, "PBEsol against r²SCAN+rVV10": {"on_each_member's_sign": {"agree": 2, "disagree": 0}, "on_each_pair's_order": {"agree": 1, "disagree": 0}, "mean_difference": -0.305, "mean_absolute_difference_as_percent_of_the_mean_size": 11.3, "mean_absolute_difference_in_changes_between_members_as_percent_of_their_mean_size": 26.9}, "rev-vdW-DF2 against r²SCAN+rVV10": {"on_each_member's_sign": {"agree": 2, "disagree": 0}, "on_each_pair's_order": {"agree": 1, "disagree": 0}, "mean_difference": -0.24, "mean_absolute_difference_as_percent_of_the_mean_size": 8.9, "mean_absolute_difference_in_changes_between_members_as_percent_of_their_mean_size": 15.4}}}]}